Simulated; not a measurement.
{"material": "Pm-3m NbIr₃(111) on Cmc2₁ Si₂N₂O(100)", "family": "metals on semiconductors and insulators", "design": {"substrate": "Si2N2O", "film": "NbIr3", "fit": 1}, "method": "One abrupt interface between two stoichiometric slabs in vacuum, at 0 K, with the film strained to the substrate. Indices are on the axes of each space group's standard setting. Each crystal was relaxed beforehand in r²SCAN+rVV10 in VASP. The learned potential PET-MAD ranked its faces and endings, and with D3 chose the arrangement, and but for magnetic metals and some other magnets set the film's thinning and inner displacements and each slab's far face, which DFT holds as they are. r²SCAN+rVV10 in our DFT code (PAW, 480 eV, dipole correction) relaxed up to 6 Å on each side of the interface, and the same atoms of each slab alone, for up to three pairs of endings. The values are those of the pair with the highest work of separation less the cost of its two cuts, which is the potential's less what the bare slabs gain in DFT. That pair's bare substrate is then looked up in a table, made once beforehand, of the slabs that this library's calculations relaxed for the same cut of that face. The lowest in the same cell and on the same k-mesh is taken, unless one on another mesh, or in a smaller cell that tiles this one, is clearly lower. Any with more paired anions is passed over. The table's slab is run as it stands, in this cell and on this k-mesh, and here it's 0.39 J/m² lower than the search's own. So the work of separation, the substrate's bare levels and the dipole are that slab's. The bare film is the search's own, and may not be its lowest. The field that carries the joined cell's band edges to the interface is still fitted with the search's own slab. Band edges are those of the unstrained bulk crystals in HSE06, plus any spin–orbit shift, lined up by the atoms' potentials in each slab's middle, and followed to the interface along any field there.", "check_against_measurements": {"summary": "The barriers were compared with published measurements on 249 pairs, whatever face was measured and with a pair's two barriers related by its measured gap, and were 0.45 eV off for electrons and 0.53 for holes (root mean square), with the largest misses on wide gaps. Their differences between two substrates under one metal beat predicting none, though for electrons only narrowly without the gaps of over 5 eV, but those between two metals on one substrate didn't: they were 0.44 eV off against 0.38, though 70% of those measured at 0.2 eV or more had the right sign. The works were compared with those of 62 pairs, mostly from liquid drops on ceramics or glass and then raised by 28% (the median by which the solid metals' calculated surface energies exceed their liquids' measured surface tensions), and were 0.76 J/m² too high on average, most of all on nitrides, SiC and diamond, and their differences were worse than predicting none (1.04 against 0.54 J/m²). The dipole is unchecked. Where two metals' barriers were calculated to differ by 0.65 eV or more, the measured difference was typically a third of that, so a ranking of metals is the calculation's, and may not hold in real contacts. The 25 electron barriers that were calculated at 0.6 eV or less, with 1.5 eV or more for holes, were 0.5 eV too low on average. About a fifth of the library was added after this comparison: most of its magnets, ordered alloys and semimetals, every crystal of over 24 atoms, and those with Pr, Nd or a noble gas. Eleven electron barriers with those metals, seven of them Cr's, were then 0.77 eV off, or 0.43 without Cr on BN, which was 2.2 eV too low. Three more were stopped unfinished.", "properties": {"electron barrier": {"bar": "missed, with an error in a change of substrate of 0.63 eV, against a bar of 0.40 and 1.31 for predicting no change", "least_change_taken_as_resolved": "0.65 eV"}, "hole barrier": {"bar": "missed, with an error in a change of substrate of 0.80 eV, against a bar of 0.40 and 1.71 for predicting no change", "least_change_taken_as_resolved": "0.8 eV"}}, "failed": {"a barrier's change between two metals on one substrate": "an error of 0.44 eV, against a bar of 0.40 and 0.38 for predicting no change", "work of separation": "an error in a change of 1.04 J/m², against a bar of 0.45 and 0.54 for predicting no change"}}, "known_limit": "Against measurements of liquid metals on crystals with a gap, this method's works of separation did worse than predicting no change. They are those of ideal, clean faces, and can be many times the measured ones, above all on diamond, SiC and nitrides.", "warnings": ["Nothing tests how far the two crystals would react in time, or whether this interface could be grown. Other faces, endings or oxygen contents can give very different values."], "caution": "Some of these results are doubtful; see the notes after them.", "substrate": {"formula": "Si2N2O", "space_group": "Cmc2_1", "lattice_lengths_A": [8.874, 5.489, 4.849], "face": "(100)", "cells_in_the_ending": 1, "outer_planes_before_relaxing": "O, Si₂ at 1.6 Å, N₂ at 1.9 Å, N₂ at 2.5 Å (the cut goes through a plane of O₂, and leaves it partly filled, with O)", "on_the_relaxed_bare_face": "each element's outermost atom lies at a depth of 0.0 Å for O, 1.2 Å for Si and 1.4 Å for N", "hse06_gap_eV": 6.65, "r2scan_rvv10_gap_without_spin_orbit_coupling_eV": 5.54, "spin_orbit_coupling_included": false, "bare_ionisation_energy_eV": 8.06, "bare_electron_affinity_eV": 1.41}, "film": {"formula": "NbIr3", "space_group": "Pm-3m", "lattice_lengths_A": [3.888, 3.888, 3.888], "face": "(111)", "cells_in_the_ending": 1, "outer_planes_before_relaxing": "NbIr₃, NbIr₃ at 2.2 Å", "on_the_relaxed_bare_face": "each element's outermost atom lies at a depth of 0.0 Å for Nb and 0.0 Å for Ir", "note": "The lattice lengths are the unstrained crystal's, and the bare levels the strained film's.", "bare_work_function_eV": 5.3}, "fit": "2 cells of NbIr₃(111) on 2 of Si₂N₂O(100), with [10-1] along [010], in 53.2 Å² and 148 atoms; the film is strained by +1.8% and −0.2% in the plane and −0.2% along its normal", "values": {"electron_barrier_eV": 4.39, "hole_barrier_eV": 2.26, "work_of_separation_J_per_m2": 2.85, "shortest_distance_across_A": 2.02, "interface_dipole_eV": -0.51}, "standard_errors": {"electron_barrier_eV": 0.05, "hole_barrier_eV": 0.05, "interface_dipole_eV": 0.05}, "definitions": {"electron_barrier_eV": "The substrate's conduction edge less the Fermi level.", "hole_barrier_eV": "The Fermi level less the substrate's valence edge.", "work_of_separation_J_per_m2": "The energy to part the interface into two relaxed slabs, with the film still strained.", "shortest_distance_across_A": "The shortest distance between an atom of the substrate and one of the film.", "interface_dipole_eV": "How far joining raises the film's levels against the substrate's, from where a common vacuum level puts them.", "standard_errors": "Rough allowances for tied endings, a field in a slab, charge in r²SCAN's bands or a semimetal's gap on the k-mesh. They aren't statistical, and leave out the method's own error."}, "search": ["the learned potential PET-MAD, with D3's dispersion, relaxed 32 placings, and has a work of separation of 3.11 J/m² for this one, against its own bare slabs", "Si₂N₂O ends, before relaxing and in one cell of its face, in O, Si₂ at 1.6 Å, N₂ at 1.9 Å, N₂ at 2.5 Å (the cut goes through a plane of O₂, and leaves it partly filled, with O)", "NbIr₃ ends, before relaxing and in one cell of its face, in NbIr₃, NbIr₃ at 2.2 Å"], "other_endings": [], "bonding": "shortest distance across 2.02 Å (Nb–O, the film's atom first); contacts within 1.17 times their covalent radii and 0.7 Å of both atoms' shortest: Nb–O 3.8 per nm² at 2.02–2.06 Å, Ir–O 3.8 per nm² at 2.12–2.14 Å, Ir–Si 3.8 per nm² at 2.44–2.45 Å", "structure": {"cell_A": [[0.0, 5.489, 0.0], [-9.698, 0.0, 0.0], [0.0, 0.0, 48.0]], "symbols": "O Si Si N N N N Si Si O O Si Si N N N N Si Si O O Si Si N N N N Si Si O O Si Si N N N N Si Si O O Si Si N N N N Si Si O O Si Si N N N N Si Si O O Si Si N N N N Si Si O O Si Si N N N N Si Si O O Si Si N N N N Si Si O O Si Si N N N N Si Si O Nb Ir Ir Ir Nb Ir Ir Ir Nb Ir Ir Ir Nb Ir Ir Ir Nb Ir Ir Ir Nb Ir Ir Ir Nb Ir Ir Ir Nb Ir Ir Ir Nb Ir Ir Ir Nb Ir Ir Ir Nb Ir Ir Ir Nb Ir Ir Ir", "substrate_atoms": 100, "positions_from_the_learned_potential_A": [[-4.51, 1.61, 6.7], [-9.64, 1.88, 8.17], [-2.45, 3.49, 8.73], [-1.63, 2.06, 8.74], [-4.09, 3.45, 8.77], [-4.1, 0.74, 9.36], [-1.65, 4.84, 9.26], [-2.44, 0.85, 9.66], [-9.67, 4.72, 9.67], [-4.63, 4.32, 11.23], [-2.14, 1.15, 11.23], [-0.0, 4.66, 12.8], [-2.43, 0.83, 12.8], [-1.68, 4.81, 13.17], [-4.1, 0.68, 13.17], [-4.1, 3.43, 13.74], [-1.68, 2.06, 13.74], [-2.43, 3.57, 14.1], [-0.0, 1.91, 14.1], [-4.59, 1.57, 15.67], [-2.17, 3.92, 15.67], [-0.0, 1.91, 17.24], [-2.43, 3.57, 17.24], [-1.68, 2.06, 17.6], [-4.1, 3.43, 17.6], [-4.1, 0.68, 18.18], [-1.68, 4.81, 18.18], [-2.43, 0.83, 18.54], [-0.0, 4.66, 18.54], [-4.59, 4.32, 20.11], [-2.17, 1.17, 20.11], [-0.0, 4.66, 21.68], [-2.43, 0.83, 21.68], [-1.68, 4.81, 22.04], [-4.1, 0.68, 22.04], [-4.1, 3.43, 22.62], [-1.68, 2.06, 22.62], [-2.43, 3.57, 22.98], [-0.0, 1.91, 22.98], [-4.52, 1.57, 24.53], [-2.24, 3.93, 24.55], [-0.0, 1.81, 26.1], [-2.46, 3.48, 26.11], [-1.71, 1.94, 26.29], [-4.11, 3.31, 26.57], [-4.14, 0.55, 27.02], [-1.69, 4.67, 27.07], [-2.44, 0.72, 27.22], [-0.01, 4.5, 27.63], [-2.07, 1.16, 28.75], [-9.36, 1.61, 6.7], [-4.79, 1.88, 8.17], [-7.3, 3.49, 8.73], [-6.48, 2.06, 8.74], [-8.94, 3.45, 8.77], [-8.95, 0.74, 9.36], [-6.49, 4.84, 9.26], [-7.29, 0.85, 9.66], [-4.82, 4.72, 9.67], [-9.47, 4.32, 11.23], [-6.99, 1.15, 11.23], [-4.85, 4.66, 12.8], [-7.27, 0.83, 12.8], [-6.52, 4.81, 13.17], [-8.95, 0.68, 13.17], [-8.95, 3.43, 13.74], [-6.52, 2.06, 13.74], [-7.27, 3.57, 14.1], [-4.85, 1.91, 14.1], [-9.44, 1.57, 15.67], [-7.02, 3.92, 15.67], [-4.85, 1.91, 17.24], [-7.27, 3.57, 17.24], [-6.52, 2.06, 17.6], [-8.95, 3.43, 17.6], [-8.95, 0.68, 18.18], [-6.52, 4.81, 18.18], [-7.27, 0.83, 18.54], [-4.85, 4.66, 18.54], [-9.44, 4.32, 20.11], [-7.02, 1.17, 20.11], [-4.85, 4.66, 21.68], [-7.27, 0.83, 21.68], [-6.52, 4.81, 22.04], [-8.95, 0.68, 22.04], [-8.95, 3.43, 22.62], [-6.52, 2.06, 22.62], [-7.27, 3.57, 22.98], [-4.85, 1.91, 22.98], [-9.38, 1.55, 24.53], [-7.08, 3.94, 24.55], [-4.86, 1.82, 26.09], [-7.31, 3.48, 26.09], [-6.57, 1.93, 26.26], [-8.96, 3.31, 26.55], [-8.98, 0.54, 27.04], [-6.53, 4.67, 27.07], [-7.29, 0.72, 27.24], [-4.86, 4.52, 27.64], [-6.9, 1.33, 28.71], [-3.86, 2.66, 41.3], [-6.27, 4.06, 41.28], [-3.91, 5.4, 41.29], [-6.27, 1.26, 41.29], [-5.47, 5.41, 39.17], [-3.04, 4.03, 39.12], [-5.46, 2.66, 39.12], [-3.04, 1.29, 39.12], [-2.22, 5.41, 36.87], [-4.65, 1.29, 36.87], [-2.22, 2.66, 36.87], [-4.65, 4.03, 36.87], [-3.82, 2.66, 34.68], [-6.25, 4.02, 34.66], [-3.82, 5.41, 34.64], [-6.26, 1.29, 34.64], [-5.44, 5.39, 32.36], [-3.01, 4.0, 32.42], [-5.44, 2.69, 32.41], [-3.02, 1.27, 32.4], [-2.11, 5.28, 30.24], [-4.62, 1.27, 30.29], [-7.06, 5.4, 30.28], [-4.61, 4.05, 30.0], [-8.71, 5.4, 41.3], [-1.42, 1.32, 41.28], [-8.76, 2.66, 41.29], [-1.42, 4.0, 41.29], [-0.62, 2.66, 39.17], [-7.89, 1.29, 39.12], [-0.61, 5.41, 39.12], [-7.89, 4.03, 39.12], [-7.07, 2.66, 36.87], [-9.5, 4.04, 36.87], [-7.07, 5.41, 36.87], [-9.5, 1.29, 36.87], [-8.66, 5.41, 34.68], [-1.4, 1.29, 34.64], [-8.68, 2.66, 34.65], [-1.4, 4.04, 34.66], [-0.6, 2.67, 32.36], [-7.86, 1.31, 32.41], [-0.58, 5.38, 32.42], [-7.87, 4.04, 32.41], [-6.97, 2.75, 30.2], [-9.45, 4.1, 30.01], [-2.21, 2.67, 30.23], [-9.44, 1.37, 30.29]], "relaxed_positions_A": [[-4.51, 1.61, 6.7], [-9.64, 1.88, 8.17], [-2.45, 3.49, 8.73], [-1.63, 2.06, 8.74], [-4.09, 3.45, 8.77], [-4.1, 0.74, 9.36], [-1.65, 4.84, 9.26], [-2.44, 0.85, 9.66], [-9.67, 4.72, 9.67], [-4.63, 4.32, 11.23], [-2.14, 1.15, 11.23], [-0.0, 4.66, 12.8], [-2.43, 0.83, 12.8], [-1.68, 4.81, 13.17], [-4.1, 0.68, 13.17], [-4.1, 3.43, 13.74], [-1.68, 2.06, 13.74], [-2.43, 3.57, 14.1], [-0.0, 1.91, 14.1], [-4.59, 1.57, 15.67], [-2.17, 3.92, 15.67], [-0.0, 1.91, 17.24], [-2.43, 3.57, 17.24], [-1.68, 2.06, 17.6], [-4.1, 3.43, 17.6], [-4.1, 0.68, 18.18], [-1.68, 4.81, 18.18], [-2.43, 0.83, 18.54], [-0.0, 4.66, 18.54], [-4.59, 4.32, 20.11], [-2.17, 1.17, 20.11], [-0.0, 4.66, 21.68], [-2.43, 0.83, 21.68], [-1.68, 4.81, 22.04], [-4.1, 0.68, 22.04], [-4.1, 3.43, 22.62], [-1.68, 2.06, 22.62], [-2.43, 3.57, 22.98], [-0.0, 1.91, 22.98], [-4.5, 1.56, 24.53], [-2.23, 3.94, 24.55], [0.01, 1.82, 26.1], [-2.45, 3.48, 26.1], [-1.69, 1.94, 26.29], [-4.1, 3.31, 26.57], [-4.13, 0.55, 27.04], [-1.67, 4.68, 27.07], [-2.43, 0.72, 27.22], [0.01, 4.5, 27.64], [-2.04, 1.16, 28.75], [-9.36, 1.61, 6.7], [-4.79, 1.88, 8.17], [-7.3, 3.49, 8.73], [-6.48, 2.06, 8.74], [-8.94, 3.45, 8.77], [-8.95, 0.74, 9.36], [-6.49, 4.84, 9.26], [-7.29, 0.85, 9.66], [-4.82, 4.72, 9.67], [-9.47, 4.32, 11.23], [-6.99, 1.15, 11.23], [-4.85, 4.66, 12.8], [-7.27, 0.83, 12.8], [-6.52, 4.81, 13.17], [-8.95, 0.68, 13.17], [-8.95, 3.43, 13.74], [-6.52, 2.06, 13.74], [-7.27, 3.57, 14.1], [-4.85, 1.91, 14.1], [-9.44, 1.57, 15.67], [-7.02, 3.92, 15.67], [-4.85, 1.91, 17.24], [-7.27, 3.57, 17.24], [-6.52, 2.06, 17.6], [-8.95, 3.43, 17.6], [-8.95, 0.68, 18.18], [-6.52, 4.81, 18.18], [-7.27, 0.83, 18.54], [-4.85, 4.66, 18.54], [-9.44, 4.32, 20.11], [-7.02, 1.17, 20.11], [-4.85, 4.66, 21.68], [-7.27, 0.83, 21.68], [-6.52, 4.81, 22.04], [-8.95, 0.68, 22.04], [-8.95, 3.43, 22.62], [-6.52, 2.06, 22.62], [-7.27, 3.57, 22.98], [-4.85, 1.91, 22.98], [-9.37, 1.55, 24.53], [-7.07, 3.95, 24.54], [-4.85, 1.82, 26.09], [-7.29, 3.49, 26.09], [-6.55, 1.94, 26.26], [-8.94, 3.31, 26.55], [-8.97, 0.56, 27.07], [-6.52, 4.68, 27.08], [-7.27, 0.72, 27.24], [-4.84, 4.51, 27.65], [-6.84, 1.33, 28.71], [-3.91, 2.67, 41.31], [-6.32, 4.07, 41.3], [-3.96, 5.41, 41.3], [-6.32, 1.26, 41.3], [-5.52, 5.42, 39.18], [-3.09, 4.04, 39.14], [-5.51, 2.67, 39.14], [-3.09, 1.3, 39.14], [-2.27, 5.42, 36.89], [-4.7, 1.3, 36.89], [-2.27, 2.67, 36.89], [-4.7, 4.04, 36.89], [-3.87, 2.67, 34.69], [-6.3, 4.04, 34.66], [-3.87, 5.42, 34.66], [-6.3, 1.3, 34.65], [-5.49, 5.4, 32.37], [-3.05, 4.02, 32.43], [-5.5, 2.7, 32.41], [-3.07, 1.27, 32.41], [-2.17, 5.3, 30.23], [-4.66, 1.3, 30.31], [-7.09, 5.43, 30.3], [-4.65, 4.07, 30.05], [-8.76, 5.41, 41.31], [-1.47, 1.33, 41.3], [-8.81, 2.67, 41.3], [-1.47, 4.01, 41.3], [-0.67, 2.67, 39.18], [-7.94, 1.3, 39.14], [-0.66, 5.41, 39.14], [-7.94, 4.04, 39.14], [-7.12, 2.67, 36.89], [-9.54, 4.04, 36.89], [-7.12, 5.42, 36.89], [-9.55, 1.3, 36.89], [-8.71, 5.41, 34.7], [-1.45, 1.3, 34.64], [-8.72, 2.67, 34.66], [-1.45, 4.05, 34.66], [-0.65, 2.69, 32.36], [-7.91, 1.34, 32.41], [-0.64, 5.39, 32.42], [-7.9, 4.06, 32.43], [-7.04, 2.75, 30.2], [-9.49, 4.12, 30.04], [-2.25, 2.67, 30.26], [-9.48, 1.37, 30.31]], "largest_force_eV_per_A": 0.032}, "notes_on_the_results": {"warnings": ["The slab of Si₂N₂O carries a field, by which its levels are put 0.35 eV higher at the interface than in its middle. The values are less sure for that.", "Alone, the slab of Si₂N₂O has states deep in its gap, as a face that isn't fully reconstructed does. Its bare levels, the dipole and the work may therefore be far from a real surface's, and so may the line-up where the crystals hardly bond.", "Alone, the slab of Si₂N₂O has rearranged, moving an atom of O by 1.6 Å. Its bare levels are that slab's, and the work is measured against it.", "The method joins the film to the table's slab again only where under 0.5 J/m² of work is left, so this joined cell is the search's own, and may not be the lowest. A lower one would have a higher work, and could have another line-up and dipole.", "The comparison with measurements had each search's own bare slabs and joined cell, so it doesn't test a work that is found this way."]}, "run_times": ["structure search with the learned potential PET-MAD and D3 (148 atoms): 417 s on 16 vCPUs (AMD EPYC).", "r²SCAN+rVV10 potentials and edges of a bulk crystal in our DFT code (10 atoms): 12 s on 16 vCPUs (AMD EPYC).", "HSE06 band edges of a bulk crystal in our DFT code (10 atoms): 7 s on 16 vCPUs (AMD EPYC).", "r²SCAN+rVV10 relaxation of a slab in our DFT code, 3 runs (48 to 148 atoms): 59 to 492 s each on 16 vCPUs (AMD EPYC, Intel Xeon).", "r²SCAN+rVV10 single point of a slab in our DFT code, 3 runs (48 to 148 atoms): 41 to 362 s each on 16 vCPUs (AMD EPYC, Intel Xeon).", "r²SCAN+rVV10 single point of the table's slab in our DFT code (100 atoms): 106 s on 16 vCPUs (Intel Xeon).", "HSE06 band edges of Si₂N₂O, at listed points and over the zone, in our DFT code (10 atoms): 11 s on 16 vCPUs (AMD EPYC)."]}